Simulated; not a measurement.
{"material": "Pnnm CrB₄(101) on Pnma PrScO₃(101)", "family": "metals on semiconductors and insulators", "design": {"substrate": "PrScO3", "film": "CrB4", "fit": 1}, "method": "One abrupt interface between two stoichiometric slabs in vacuum, at 0 K, with the film strained to the substrate. Indices are on the axes of each space group's standard setting. Each crystal was relaxed beforehand in r²SCAN+rVV10 in VASP. The learned potential PET-MAD ranked its faces and endings, and with D3 chose the arrangement, and but for magnetic metals and some other magnets set the film's thinning and inner displacements and each slab's far face, which DFT holds as they are. r²SCAN+rVV10 in our DFT code (PAW, 480 eV, dipole correction) relaxed up to 6 Å on each side of the interface, and the same atoms of each slab alone, for up to three pairs of endings. The values are those of the pair with the highest work of separation less the cost of its two cuts, which is the potential's less what the bare slabs gain in DFT. Band edges are those of the unstrained bulk crystals in HSE06, plus any spin–orbit shift from r²SCAN in VASP, lined up by the atoms' potentials in each slab's middle, and followed to the interface along any field there.", "check_against_measurements": {"summary": "The barriers were compared with published measurements on 249 pairs, whatever face was measured and with a pair's two barriers related by its measured gap, and were 0.45 eV off for electrons and 0.53 for holes (root mean square), with the largest misses on wide gaps. Their differences between two substrates under one metal beat predicting none, though for electrons only narrowly without the gaps of over 5 eV, but those between two metals on one substrate didn't: they were 0.44 eV off against 0.38, though 70% of those measured at 0.2 eV or more had the right sign. The works were compared with those of 62 pairs, mostly from liquid drops on ceramics or glass and then raised by 28% (the median by which the solid metals' calculated surface energies exceed their liquids' measured surface tensions), and were 0.76 J/m² too high on average, most of all on nitrides, SiC and diamond, and their differences were worse than predicting none (1.04 against 0.54 J/m²). The dipole is unchecked. Where two metals' barriers were calculated to differ by 0.65 eV or more, the measured difference was typically a third of that, so a ranking of metals is the calculation's, and may not hold in real contacts. The 25 electron barriers that were calculated at 0.6 eV or less, with 1.5 eV or more for holes, were 0.5 eV too low on average. About a fifth of the library was added after this comparison: most of its magnets, ordered alloys and semimetals, every crystal of over 24 atoms, and those with Pr, Nd or a noble gas. Eleven electron barriers with those metals, seven of them Cr's, were then 0.77 eV off, or 0.43 without Cr on BN, which was 2.2 eV too low. Three more were stopped unfinished.", "properties": {"electron barrier": {"bar": "missed, with an error in a change of substrate of 0.63 eV, against a bar of 0.40 and 1.31 for predicting no change", "least_change_taken_as_resolved": "0.65 eV"}, "hole barrier": {"bar": "missed, with an error in a change of substrate of 0.80 eV, against a bar of 0.40 and 1.71 for predicting no change", "least_change_taken_as_resolved": "0.8 eV"}}, "failed": {"a barrier's change between two metals on one substrate": "an error of 0.44 eV, against a bar of 0.40 and 0.38 for predicting no change", "work of separation": "an error in a change of 1.04 J/m², against a bar of 0.45 and 0.54 for predicting no change"}}, "known_limit": "Against measurements of liquid metals on crystals with a gap, this method's works of separation did worse than predicting no change. They are those of ideal, clean faces, and can be many times the measured ones, above all on diamond, SiC and nitrides.", "warnings": ["The 4f electrons of Pr are held in the core, as for a trivalent atom, by pslibrary's PAW files with an added f projector that was set by agreement with VASP.", "In real PrScO₃, 4f levels can lie inside this gap, which may then be narrower by over 1 eV, with a higher valence edge, and neither code has them.", "Nothing tests how far the two crystals would react in time, or whether this interface could be grown. Other faces, endings or oxygen contents can give very different values."], "caution": "Some of these results are doubtful; see the notes after them.", "substrate": {"formula": "PrScO3", "space_group": "Pnma", "lattice_lengths_A": [5.805, 8.038, 5.608], "face": "(101)", "cells_in_the_ending": 1, "outer_planes_before_relaxing": "O₃, Sc₄O at 0.5 Å, O₃ at 0.9 Å, Pr₂O₄ at 2.3 Å (the cut goes through a plane of O₄, and leaves it partly filled, with O₃)", "on_the_relaxed_bare_face": "each element's outermost atom lies at a depth of 0.0 Å for O, 0.2 Å for Sc and 1.9 Å for Pr", "hse06_gap_eV": 6.07, "r2scan_rvv10_gap_without_spin_orbit_coupling_eV": 4.87, "spin_orbit_coupling_included": true, "bare_ionisation_energy_eV": 5.91, "bare_electron_affinity_eV": -0.15}, "film": {"formula": "CrB4", "space_group": "Pnnm", "lattice_lengths_A": [4.706, 5.452, 2.845], "face": "(101)", "cells_in_the_ending": 1, "outer_planes_before_relaxing": "B₄, Cr₂ at 0.5 Å, B₄ at 1.0 Å, B₄ at 2.5 Å", "on_the_relaxed_bare_face": "each element's outermost atom lies at a depth of 0.0 Å for B and 0.5 Å for Cr", "note": "The lattice lengths are the unstrained crystal's, and the bare levels the strained film's.", "bare_work_function_eV": 5.24}, "fit": "2 cells of CrB₄(101) on 1 of PrScO₃(101), with [11-1] along [010], in 64.9 Å² and 200 atoms; the film is strained by +4.5% and +3.5% in the plane and −1.0% along its normal", "values": {"electron_barrier_eV": 2.58, "hole_barrier_eV": 3.48, "work_of_separation_J_per_m2": 2.08, "shortest_distance_across_A": 1.46, "interface_dipole_eV": 2.81}, "standard_errors": {}, "definitions": {"electron_barrier_eV": "The substrate's conduction edge less the Fermi level.", "hole_barrier_eV": "The Fermi level less the substrate's valence edge.", "work_of_separation_J_per_m2": "The energy to part the interface into two relaxed slabs, with the film still strained.", "shortest_distance_across_A": "The shortest distance between an atom of the substrate and one of the film.", "interface_dipole_eV": "How far joining raises the film's levels against the substrate's, from where a common vacuum level puts them."}, "search": ["the learned potential PET-MAD, with D3's dispersion, relaxed 48 placings of 3 pairs of endings, and has a work of separation of 2.09 J/m² for this one", "PrScO₃ ends, before relaxing and in one cell of its face, in O₃, Sc₄O at 0.5 Å, O₃ at 0.9 Å, Pr₂O₄ at 2.3 Å (the cut goes through a plane of O₄, and leaves it partly filled, with O₃)", "CrB₄ ends, before relaxing and in one cell of its face, in B₄, Cr₂ at 0.5 Å, B₄ at 1.0 Å, B₄ at 2.5 Å", "the potential has no spin, and was given La in place of Pr"], "other_endings": ["in the same DFT with PrScO₃ ending in O, Pr₂O₄ at 1.4 Å, Pr₂ at 1.7 Å, O₄ at 3.1 Å (the cut goes through a plane of O₄, and leaves it partly filled, with O), which ranks 0.51 J/m² behind: electron barrier 3.63 eV, hole barrier 2.44 eV, dipole +1.43 eV and work of separation 1.56 J/m², with a bare ionisation energy of 6.25 eV for PrScO₃ and B–O nearest across (its joined cell's furthest atom, of Pr, moved 0.34 Å)", "in the same DFT with PrScO₃ ending in Pr₂O₂, O₄ at 1.6 Å, Sc₄O at 2.1 Å, O₃ at 2.5 Å (the cut goes through a plane of Pr₄O₄, and leaves it partly filled, with Pr₂O₂), which ranks 0.75 J/m² behind: electron barrier 3.23 eV, hole barrier 2.84 eV, dipole +2.34 eV and work of separation 1.34 J/m², with a bare ionisation energy of 5.74 eV for PrScO₃ and B–O nearest across (its joined cell's furthest atom, of O, moved 0.37 Å)"], "bonding": "shortest distance across 1.46 Å (B–O, the film's atom first); contacts within 1.17 times their covalent radii and 0.7 Å of both atoms' shortest: B–O 4.6 per nm² at 1.46 Å, B–Sc 21.6 per nm² at 2.64–2.93 Å, Cr–Sc 3.1 per nm² at 3.02–3.21 Å", "structure": {"cell_A": [[8.038, 0.0, 0.0], [0.0, 8.071, 0.0], [0.0, 0.0, 44.8]], "symbols": "O Pr Pr O O O O Pr Pr O O O O Sc Sc Sc Sc O O O O Pr Pr O O O O Pr Pr O O O O Sc Sc Sc Sc O O O O Pr Pr O O O O Pr Pr O O O O Sc Sc Sc Sc O O O O Pr Pr O O O O Pr Pr O O O O Sc Sc Sc Sc O O O O Pr Pr O O O O Pr Pr O O O O Sc Sc Sc Sc O O O B B B B Cr Cr B B B B B B B B Cr Cr B B B B B B B B Cr Cr B B B B B B B B Cr Cr B B B B B B B B Cr Cr B B B B B B B B Cr Cr B B B B B B B B Cr Cr B B B B B B B B Cr Cr B B B B B B B B Cr Cr B B B B B B B B Cr Cr B B B B", "substrate_atoms": 100, "positions_from_the_learned_potential_A": [[2.01, 2.83, 6.62], [2.01, 4.88, 7.45], [2.01, 0.9, 7.64], [4.58, 3.85, 7.9], [7.47, 3.85, 7.9], [3.65, 6.98, 7.75], [0.37, 6.97, 7.75], [6.03, 1.95, 8.07], [6.03, 5.67, 8.06], [6.03, 7.88, 9.23], [3.65, 1.5, 9.34], [0.38, 1.5, 9.34], [2.01, 4.11, 9.6], [8.03, 7.53, 9.74], [0.01, 3.55, 9.87], [4.01, 3.55, 9.87], [4.03, 7.53, 9.74], [6.03, 2.92, 10.14], [4.5, 5.55, 10.23], [7.57, 5.55, 10.24], [2.01, 7.37, 10.33], [2.01, 1.38, 11.61], [2.01, 5.43, 11.71], [4.42, 7.98, 11.85], [7.64, 7.98, 11.85], [3.59, 3.18, 11.87], [0.43, 3.17, 11.87], [6.03, 5.84, 12.02], [6.03, 1.66, 12.12], [6.03, 3.87, 13.32], [3.58, 5.63, 13.49], [0.44, 5.63, 13.49], [2.01, 0.14, 13.62], [0.0, 3.62, 13.89], [0.0, 7.66, 13.89], [4.02, 7.66, 13.89], [4.02, 3.62, 13.89], [6.03, 7.1, 14.16], [4.46, 1.61, 14.29], [7.6, 1.61, 14.29], [2.01, 3.37, 14.45], [2.01, 5.54, 15.63], [2.01, 1.39, 15.74], [4.46, 4.09, 15.9], [7.6, 4.09, 15.9], [3.58, 7.32, 15.91], [0.44, 7.32, 15.91], [6.03, 1.95, 16.06], [6.03, 5.88, 16.18], [6.03, 8.05, 17.35], [3.58, 1.73, 17.52], [0.44, 1.73, 17.52], [2.01, 4.32, 17.65], [0.0, 7.79, 17.92], [0.0, 3.76, 17.92], [4.02, 3.76, 17.92], [4.02, 7.79, 17.92], [6.03, 3.2, 18.19], [4.46, 5.79, 18.32], [7.6, 5.79, 18.32], [2.01, 7.54, 18.49], [2.01, 1.64, 19.66], [2.01, 5.57, 19.78], [4.46, 0.19, 19.93], [7.6, 0.19, 19.93], [3.58, 3.43, 19.94], [0.44, 3.43, 19.94], [6.03, 6.12, 20.1], [6.03, 1.98, 20.21], [6.03, 4.17, 21.48], [3.6, 5.91, 21.59], [0.42, 5.92, 21.59], [2.01, 0.39, 21.73], [0.01, 3.89, 21.94], [0.01, 7.94, 21.98], [4.01, 7.93, 21.98], [4.01, 3.89, 21.94], [6.03, 7.4, 22.24], [4.45, 1.88, 22.3], [7.61, 1.88, 22.3], [2.01, 3.64, 22.37], [1.99, 5.79, 23.7], [2.01, 1.79, 23.82], [4.42, 4.3, 23.98], [7.67, 4.33, 23.99], [3.54, 7.56, 24.08], [0.46, 7.59, 24.08], [6.03, 2.18, 24.09], [6.02, 5.97, 24.13], [6.02, 0.01, 25.32], [3.89, 1.91, 25.33], [0.13, 1.93, 25.33], [2.03, 4.04, 25.23], [7.92, 0.04, 26.0], [0.2, 3.82, 26.03], [3.85, 3.84, 26.02], [4.12, 0.02, 26.01], [6.07, 3.9, 26.2], [4.14, 5.95, 26.45], [0.04, 6.02, 26.47], [3.64, 4.49, 38.18], [0.99, 3.11, 38.18], [4.99, 3.48, 38.03], [4.01, 0.43, 38.03], [3.02, 6.53, 37.78], [3.02, 2.5, 37.78], [0.94, 1.5, 37.55], [2.02, 4.44, 37.55], [2.37, 0.41, 37.44], [4.96, 1.84, 37.44], [2.6, 3.52, 36.0], [0.01, 2.07, 36.0], [4.03, 2.45, 35.86], [2.98, 7.55, 35.86], [6.0, 1.45, 35.43], [1.98, 1.46, 35.43], [3.95, 4.5, 35.05], [0.99, 3.43, 35.05], [5.36, 3.41, 34.93], [3.93, 0.81, 34.93], [1.56, 2.48, 33.58], [3.01, 5.07, 33.59], [2.98, 1.37, 33.47], [5.92, 2.46, 33.47], [4.95, 0.4, 33.06], [0.93, 0.4, 33.06], [2.89, 3.46, 32.66], [7.99, 2.37, 32.66], [4.31, 2.35, 32.55], [2.87, 7.83, 32.55], [0.54, 1.43, 31.18], [1.95, 4.04, 31.18], [1.91, 0.28, 31.1], [4.83, 1.4, 31.1], [3.87, 7.4, 30.67], [3.89, 3.37, 30.67], [1.83, 2.44, 30.27], [2.96, 5.34, 30.24], [3.21, 1.3, 30.18], [5.84, 2.7, 30.18], [3.57, 4.4, 28.72], [0.88, 3.07, 28.69], [4.89, 3.18, 28.66], [3.67, 0.36, 28.67], [2.87, 6.39, 28.32], [2.85, 2.33, 28.38], [0.86, 1.47, 28.01], [1.95, 4.35, 28.04], [2.07, 0.3, 27.86], [4.86, 1.58, 28.02], [7.66, 0.45, 38.18], [5.01, 7.15, 38.18], [0.97, 7.52, 38.03], [8.03, 4.47, 38.03], [7.04, 2.49, 37.78], [7.04, 6.53, 37.78], [4.96, 5.53, 37.55], [6.04, 0.41, 37.55], [6.39, 4.45, 37.44], [0.95, 5.88, 37.44], [6.62, 7.55, 36.0], [4.03, 6.11, 36.0], [0.02, 6.49, 35.86], [7.0, 3.52, 35.86], [1.99, 5.49, 35.43], [6.0, 5.49, 35.43], [7.97, 0.47, 35.05], [5.01, 7.46, 35.05], [1.34, 7.45, 34.93], [7.95, 4.85, 34.93], [5.58, 6.51, 33.58], [7.03, 1.04, 33.59], [7.0, 5.41, 33.47], [1.9, 6.49, 33.47], [0.93, 4.44, 33.06], [4.95, 4.44, 33.06], [6.91, 7.5, 32.66], [3.97, 6.41, 32.66], [0.29, 6.39, 32.55], [6.89, 3.8, 32.55], [4.56, 5.46, 31.18], [5.97, 0.01, 31.18], [5.93, 4.32, 31.09], [0.82, 5.42, 31.09], [7.89, 3.38, 30.67], [7.91, 7.39, 30.67], [5.85, 6.48, 30.26], [6.99, 1.31, 30.26], [7.22, 5.34, 30.13], [1.83, 6.73, 30.17], [7.62, 0.35, 28.7], [4.94, 7.09, 28.77], [0.91, 7.2, 28.72], [7.65, 4.37, 28.67], [6.87, 2.29, 28.4], [6.91, 6.39, 28.33], [4.81, 5.65, 27.73], [6.01, 0.32, 28.04], [6.07, 4.27, 27.63], [0.8, 5.69, 27.7]], "relaxed_positions_A": [[2.01, 2.83, 6.62], [2.01, 4.88, 7.45], [2.01, 0.9, 7.64], [4.58, 3.85, 7.9], [7.47, 3.85, 7.9], [3.65, 6.98, 7.75], [0.37, 6.97, 7.75], [6.03, 1.95, 8.07], [6.03, 5.67, 8.06], [6.03, 7.88, 9.23], [3.65, 1.5, 9.34], [0.38, 1.5, 9.34], [2.01, 4.11, 9.6], [8.03, 7.53, 9.74], [0.01, 3.55, 9.87], [4.01, 3.55, 9.87], [4.03, 7.53, 9.74], [6.03, 2.92, 10.14], [4.5, 5.55, 10.23], [7.57, 5.55, 10.24], [2.01, 7.37, 10.33], [2.01, 1.38, 11.61], [2.01, 5.43, 11.71], [4.42, 7.98, 11.85], [7.64, 7.98, 11.85], [3.59, 3.18, 11.87], [0.43, 3.17, 11.87], [6.03, 5.84, 12.02], [6.03, 1.66, 12.12], [6.03, 3.87, 13.32], [3.58, 5.63, 13.49], [0.44, 5.63, 13.49], [2.01, 0.14, 13.62], [0.0, 3.62, 13.89], [0.0, 7.66, 13.89], [4.02, 7.66, 13.89], [4.02, 3.62, 13.89], [6.03, 7.1, 14.16], [4.46, 1.61, 14.29], [7.6, 1.61, 14.29], [2.01, 3.37, 14.45], [2.01, 5.54, 15.63], [2.01, 1.39, 15.74], [4.46, 4.09, 15.9], [7.6, 4.09, 15.9], [3.58, 7.32, 15.91], [0.44, 7.32, 15.91], [6.03, 1.95, 16.06], [6.03, 5.88, 16.18], [6.03, 8.05, 17.35], [3.58, 1.73, 17.52], [0.44, 1.73, 17.52], [2.01, 4.32, 17.65], [0.0, 7.79, 17.92], [0.0, 3.76, 17.92], [4.02, 3.76, 17.92], [4.02, 7.79, 17.92], [6.03, 3.2, 18.19], [4.46, 5.79, 18.32], [7.6, 5.79, 18.32], [2.01, 7.54, 18.49], [2.01, 1.64, 19.66], [2.01, 5.57, 19.78], [4.46, 0.19, 19.93], [7.6, 0.19, 19.93], [3.58, 3.43, 19.94], [0.44, 3.43, 19.94], [6.03, 6.12, 20.1], [6.03, 1.98, 20.21], [6.03, 4.18, 21.44], [3.57, 5.91, 21.58], [0.44, 5.91, 21.58], [2.01, 0.42, 21.71], [0.01, 3.88, 21.92], [0.0, 7.95, 21.98], [4.02, 7.94, 21.98], [4.01, 3.88, 21.92], [6.03, 7.35, 22.22], [4.49, 1.87, 22.29], [7.57, 1.88, 22.28], [2.01, 3.61, 22.36], [2.0, 5.77, 23.63], [2.02, 1.76, 23.83], [4.43, 4.32, 23.95], [7.66, 4.34, 23.96], [3.54, 7.57, 24.06], [0.5, 7.6, 24.04], [6.04, 2.27, 24.1], [6.03, 5.99, 24.14], [6.05, 0.04, 25.22], [3.91, 1.94, 25.29], [0.12, 1.94, 25.29], [2.03, 4.02, 25.18], [7.9, 0.07, 25.95], [0.23, 3.84, 25.99], [3.83, 3.86, 25.98], [4.17, 0.06, 25.97], [6.09, 3.97, 26.18], [4.19, 5.97, 26.4], [0.04, 6.04, 26.4], [3.64, 4.58, 38.21], [0.99, 3.2, 38.2], [4.99, 3.57, 38.06], [4.01, 0.52, 38.06], [3.02, 6.61, 37.81], [3.02, 2.58, 37.81], [0.94, 1.58, 37.58], [2.02, 4.53, 37.58], [2.37, 0.5, 37.47], [4.97, 1.93, 37.47], [2.6, 3.6, 36.03], [0.01, 2.16, 36.03], [4.04, 2.54, 35.89], [2.98, 7.64, 35.89], [6.01, 1.54, 35.46], [1.98, 1.54, 35.46], [3.95, 4.59, 35.08], [1.0, 3.52, 35.08], [5.36, 3.5, 34.96], [3.93, 0.9, 34.96], [1.56, 2.56, 33.61], [3.01, 5.16, 33.61], [2.98, 1.46, 33.5], [5.92, 2.54, 33.5], [4.95, 0.49, 33.09], [0.93, 0.49, 33.09], [2.9, 3.55, 32.69], [7.99, 2.46, 32.69], [4.31, 2.44, 32.57], [2.87, 7.92, 32.58], [0.53, 1.49, 31.2], [1.93, 4.12, 31.19], [1.91, 0.35, 31.11], [4.83, 1.47, 31.11], [3.87, 7.48, 30.69], [3.88, 3.45, 30.67], [1.83, 2.51, 30.29], [2.95, 5.42, 30.25], [3.22, 1.38, 30.19], [5.84, 2.79, 30.18], [3.52, 4.45, 28.7], [0.83, 3.1, 28.7], [4.85, 3.25, 28.63], [3.7, 0.39, 28.68], [2.83, 6.42, 28.3], [2.77, 2.34, 28.36], [0.84, 1.45, 28.07], [1.89, 4.41, 28.01], [2.1, 0.36, 27.83], [4.84, 1.64, 27.98], [7.66, 0.54, 38.21], [5.01, 7.24, 38.2], [0.97, 7.6, 38.06], [8.03, 4.55, 38.06], [7.04, 2.58, 37.81], [7.04, 6.62, 37.81], [4.96, 5.62, 37.58], [6.04, 0.49, 37.58], [6.39, 4.53, 37.47], [0.95, 5.96, 37.47], [6.62, 7.64, 36.03], [4.03, 6.19, 36.03], [0.02, 6.58, 35.89], [7.0, 3.6, 35.89], [1.99, 5.57, 35.46], [6.0, 5.58, 35.46], [7.97, 0.55, 35.08], [5.01, 7.55, 35.08], [1.34, 7.53, 34.96], [7.95, 4.93, 34.96], [5.58, 6.6, 33.61], [7.03, 1.12, 33.61], [7.0, 5.49, 33.5], [1.9, 6.58, 33.5], [0.93, 4.52, 33.09], [4.95, 4.52, 33.09], [6.91, 7.58, 32.69], [3.97, 6.5, 32.69], [0.29, 6.47, 32.57], [6.89, 3.88, 32.58], [4.55, 5.54, 31.19], [5.96, 0.08, 31.21], [5.92, 4.4, 31.1], [0.79, 5.5, 31.1], [7.89, 3.46, 30.68], [7.9, 7.47, 30.69], [5.83, 6.54, 30.26], [6.96, 1.38, 30.29], [7.22, 5.41, 30.12], [1.81, 6.8, 30.17], [7.55, 0.39, 28.71], [4.91, 7.1, 28.77], [0.87, 7.28, 28.69], [7.64, 4.4, 28.64], [6.8, 2.31, 28.41], [6.86, 6.42, 28.31], [4.8, 5.68, 27.7], [5.92, 0.39, 28.02], [6.07, 4.32, 27.59], [0.79, 5.78, 27.63]], "largest_force_eV_per_A": 0.038}, "notes_on_the_results": {"warnings": ["PrScO₃'s bare levels, and so the dipole, are those of its partly filled plane, and may be far from a real surface's. So may the line-up, where the crystals hardly bond."]}, "run_times": ["structure search with the learned potential PET-MAD and D3 (200 atoms): 756 s on 16 vCPUs (AMD EPYC).", "r²SCAN+rVV10 potentials and edges of a bulk crystal in our DFT code (20 atoms): 6 s on 16 vCPUs (AMD EPYC).", "HSE06 band edges of a bulk crystal in our DFT code (20 atoms): 122 s on 60 vCPUs (AMD EPYC).", "r²SCAN+rVV10 relaxation of a slab in our DFT code, 7 runs (100 to 200 atoms): 105 to 867 s each on 16 vCPUs (AMD EPYC, Intel Xeon).", "r²SCAN+rVV10 single point of a slab in our DFT code, 7 runs (100 to 200 atoms): 44 to 450 s each on 16 vCPUs (AMD EPYC, Intel Xeon)."]}